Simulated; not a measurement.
{"series": "Selective deposition: each precursor on a layer of BuSH [butanethiol] on Cu₂O(100) with 5.6 bridging OH per nm² (a model of copper's native oxide)", "what_changes": "the precursor", "about": "These values are gathered from the members' own records, and the series may have further members that aren't given here. A pair of members is compared in the methods that have both. The methods disagree on it if two put it in opposite orders, each by more than any stated margin, and it's otherwise too close to tell if one is within that margin. Signs are counted likewise. A percentage is null where the mean size is within the margin. Agreement between methods doesn't show that they're right.", "quantities": [{"quantity": "the whole precursor's adsorption energy on the full layer, in eV", "methods_and_checks": ["Plane-wave PAW DFT on slabs in the DFT code. Learned potentials proposed the structures, r²SCAN+rVV10 converged them, and any other method is a single point on those. Energies have no zero-point terms. Each member has the fastest of its searched reactions, by transition-state theory at 250 °C and 10 Pa, so the sort can change along the series. A product can fall back until its by-product leaves, or until a further step uses it up, which is assumed to take a second. An H atom that splits off an arriving molecule on a metal is assumed not to return. The layer is one packing in a small periodic cell, on an ideal slab, and a missing molecule repeats in every cell. A real layer has a range of gaps, and boundaries and dirt, and can spread aside to make room. A co-reactant can also change it, as by hydrolysing a silane's remaining ligands. So these numbers don't say whether a real film grows. No barrier in a layer has been checked against a measurement. Forty cases on layers were searched again, from another seed and with twice the effort. In r²SCAN+rVV10, 76 bound states moved by 0.06 eV on average (5% of the binding), and three were lower by 0.2 to 0.9 eV. 126 reactions' tops moved by 0.15 eV (13% of their mean distance from the gas's level): 12 were lower by 0.2 to 1.3 eV, and 14 higher by 0.2 to 1.0. So the fastest rate at 250 °C moved over a hundredfold on 17 of 75 faces. Both searches share their potentials and their rules for sites, and can miss the same path. These are calculated steps on ideal slabs, and no forecast of whether or where a film grows, even where the methods agree. A rule that we built on such steps called 22 of 50 published cases of selective deposition rightly (44%), where always saying “no selectivity” gets 25."], "members": [{"member": "HfCl₄ [hafnium tetrachloride]", "r²SCAN+rVV10": -0.33, "rev-vdW-DF2": -0.28, "optB88-vdW": -0.44, "HSE06-D3(BJ)": -0.39}, {"member": "MoCl₅ [molybdenum pentachloride]", "note": "It's held by a transfer of charge, with no bond, and so this depends on its coverage.", "r²SCAN+rVV10": -0.96, "rev-vdW-DF2": -0.76, "optB88-vdW": -0.99, "HSE06-D3(BJ)": -0.68}]}, {"quantity": "the energy of the fastest reaction's top on the full layer, from the reactants, in eV"}, {"quantity": "the whole precursor's adsorption energy on the layer with one molecule missing, in eV", "methods_and_checks": ["Plane-wave PAW DFT on slabs in the DFT code. Learned potentials proposed the structures, r²SCAN+rVV10 converged them, and any other method is a single point on those. Energies have no zero-point terms. Each member has the fastest of its searched reactions, by transition-state theory at 250 °C and 10 Pa, so the sort can change along the series. A product can fall back until its by-product leaves, or until a further step uses it up, which is assumed to take a second. An H atom that splits off an arriving molecule on a metal is assumed not to return. The layer is one packing in a small periodic cell, on an ideal slab, and a missing molecule repeats in every cell. A real layer has a range of gaps, and boundaries and dirt, and can spread aside to make room. A co-reactant can also change it, as by hydrolysing a silane's remaining ligands. So these numbers don't say whether a real film grows. No barrier in a layer has been checked against a measurement. Forty cases on layers were searched again, from another seed and with twice the effort. In r²SCAN+rVV10, 76 bound states moved by 0.06 eV on average (5% of the binding), and three were lower by 0.2 to 0.9 eV. 126 reactions' tops moved by 0.15 eV (13% of their mean distance from the gas's level): 12 were lower by 0.2 to 1.3 eV, and 14 higher by 0.2 to 1.0. So the fastest rate at 250 °C moved over a hundredfold on 17 of 75 faces. Both searches share their potentials and their rules for sites, and can miss the same path. These are calculated steps on ideal slabs, and no forecast of whether or where a film grows, even where the methods agree. A rule that we built on such steps called 22 of 50 published cases of selective deposition rightly (44%), where always saying “no selectivity” gets 25."], "members": [{"member": "HfCl₄ [hafnium tetrachloride]", "r²SCAN+rVV10": -0.41, "rev-vdW-DF2": -0.36, "optB88-vdW": -0.55, "HSE06-D3(BJ)": -0.49}, {"member": "MoCl₅ [molybdenum pentachloride]", "r²SCAN+rVV10": -1.71, "rev-vdW-DF2": -0.93, "optB88-vdW": -1.19, "HSE06-D3(BJ)": -1.62}]}, {"quantity": "the energy of the fastest reaction's top on the layer with one molecule missing, from the reactants, in eV"}]}